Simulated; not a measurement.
{"formula": "BeS", "space_group": "P6_3mc", "property": "band gap", "method": {"name": "HSE06, without phonons or spin–orbit coupling, but for the values that name the coupling", "program": "dft"}, "values": {"band_gap_eV": 4.15, "gap_type": "indirect", "valence_top_at": "Γ", "conduction_bottom_at": "M", "least_direct_gap_eV": 5.27, "least_direct_gap_at": "M", "band_gap_with_spin_orbit_eV": 4.12}, "measured": ["Measured on BeS (F-43m): band gap 5.5 eV."], "structure": {"cell": {"a": 3.442, "c": 56.259}, "sites": [["Be", "2a", 0, 0, 0], ["Be", "2a", 0, 0, 0.1499], ["Be", "2a", 0, 0, 0.2999], ["Be", "2b", "1/3", "2/3", 0.05], ["Be", "2b", "1/3", "2/3", 0.1999], ["Be", "2b", "1/3", "2/3", 0.3498], ["Be", "2b", "1/3", "2/3", 0.45], ["Be", "2b", "1/3", "2/3", 0.6], ["Be", "2b", "1/3", "2/3", 0.7499], ["Be", "2b", "1/3", "2/3", 0.8999], ["S", "2a", 0, 0, 0.0375], ["S", "2a", 0, 0, 0.1874], ["S", "2a", 0, 0, 0.3373], ["S", "2b", "1/3", "2/3", 0.0875], ["S", "2b", "1/3", "2/3", 0.2374], ["S", "2b", "1/3", "2/3", 0.3873], ["S", "2b", "1/3", "2/3", 0.4875], ["S", "2b", "1/3", "2/3", 0.6374], ["S", "2b", "1/3", "2/3", 0.7874], ["S", "2b", "1/3", "2/3", 0.9375]], "relaxed_in": "r²SCAN", "starting_structure": "a guess, made by putting other elements into another crystal's structure, and relaxing or resizing it with learned potentials"}, "ground_state": {"method": "r²SCAN", "program": "dft", "energy_above_hull_meV_per_atom": 0, "band_gap_eV": 3.65, "magnetic_order": "none"}, "notes_on_the_results": {"notes": ["The gap with spin–orbit coupling is HSE06's, less the 0.03 eV that the coupling takes from the gap in r²SCAN on this structure."], "on_the_method": {"known_error": "In our tests on crystals other than halides to which it gave 4 to 6 eV, HSE06 missed 14 measured band gaps by 0.4 eV on average, nearly always too narrow, and 28 edges of absorption by as much, either way."}}, "run_times": {"this_property": ["HSE06 single point with band energies (40 atoms, 36 k-points, bands at 2 k-points): 55 s on 16 vCPUs (AMD EPYC).", "r²SCAN+SOC single point with band energies (40 atoms, 49 k-points, with a search for the band edges over many further k-points): 1.7 min on 16 vCPUs (AMD EPYC).", "Together these used 42 vCPU-minutes.", "Of these, the runs added for a study of the band edges with spin–orbit coupling (methods run: r²SCAN+SOC) used 27 vCPU-minutes.", "A calculation may also rest on runs that weren't added for it."]}}